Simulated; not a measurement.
{"formula": "CoGaCr4S8", "space_group": "F-43m", "property": "magnetic ground state among collinear orders", "method": {"name": "r²SCAN", "program": "dft", "known_error": "On insulators without a U in our tests, it told rightly whether a magnet has a net moment or is an antiferromagnet in 124 of 135, missed measured ordered moments by 0.4 μB on average, and gave an order to 9 of 22 that really have none. Its competing phases and elements may have used one too. Put on one zero, their energies agreed within 0.13 meV per atom in nine of ten, but about one magnetic run in fifty ended in another state."}, "notes": ["The moments are spins alone, and a site's is that within a sphere whose radius is about 0.4 of its atom's shortest bond.", "A label such as S1 counts that element's sites, in the structure's order.", "r²SCAN's large moments can open a gap in a chalcogenide or pnictide of Fe, Co or Ni that is really a metal, as FeSe is, though a real gap may also be over twice as wide."], "caution": "Some of these results are doubtful; see the notes after them.", "values": {"magnetic_order": "antiferromagnetic", "kind_of_order_is_decided_in_this_method": true, "net_moment_μB_per_formula_unit": 0.0, "site_moments_μB": {"Co": [1.92, -1.92], "Cr": [2.75, -2.75], "S1": [0.05, -0.05, 0.01, -0.01], "S2": [0.09, -0.09, 0.05, -0.05]}, "list_of_orders_from_another_structure_or_filling": [{"order": "the ground state's order (spins opposed in none of the Cr–Cr pairs at 3.42 Å, half at 3.60 Å and 3/4 of the Co–Cr pairs at 4.11 Å)", "energy_meV_per_magnetic_atom": -62}, {"order": "Co opposed to Cr (spins opposed in none of the Cr–Cr pairs at 3.42 Å, none at 3.60 Å and all of the Co–Cr pairs at 4.11 Å)", "energy_meV_per_magnetic_atom": -54}, {"order": "spins opposed in none of the Cr–Cr pairs at 3.42 Å, 2/3 at 3.60 Å and half of the Co–Cr pairs at 4.11 Å", "energy_meV_per_magnetic_atom": -54}, {"order": "parallel spins", "energy_meV_per_magnetic_atom": 0}]}, "structure": {"cell": {"a": 9.946}, "sites": [["Co", "4a", 0, 0, 0], ["Ga", "4c", 0.25, 0.25, 0.25], ["Cr", "16e", 0.6284, 0.6284, 0.6284], ["S", "16e", 0.3832, 0.3832, 0.3832], ["S", "16e", 0.8674, 0.8674, 0.8674]], "relaxed_in": "r²SCAN", "starting_structure": "a guess, made by putting other elements into another crystal's structure, and relaxing or resizing it with learned potentials"}, "ground_state": {"method": "r²SCAN", "program": "dft", "energy_above_hull_meV_per_atom": 0}, "notes_on_the_results": {"notes": ["By their coarse meshes of k-points, the list's energies can be several meV off.", "The runs in the list of orders had another structure, spin state or filling of the orbitals than the ground state, so their energies don't measure the coupling of its spins.", "Spins are parallel out to 3.42 Å, and opposed in half of the Cr–Cr pairs at 3.61 Å and in 3/4 of the Co–Cr pairs at 4.11 Å.", "This is the lowest state found from 12 collinear starts. The list's distances and energies, per Co or Cr atom, are from rougher runs with fewer k-points, on the structure to which parallel spins first relaxed. With the two compared states relaxed and with the full k-points, this state lies 33 meV per Co or Cr atom below parallel spins. The list leaves out further states, from −39 up. In the list, the state at −54 is a metal.", "Parallel spins gain 36 meV per Co or Cr atom by a distortion that changes the crystal's symmetry, to which an opposed order led, and the comparison allows for that.", "In its magnetic order, a distortion strains the crystal by up to 0.4% and shifts atoms by up to 0.06 Å, which is averaged out in the structure that is given. Before that averaging, 3/4 of Cr has 6 S (3 at 2.37, 1 at 2.43 and 2 at 2.45 Å) and 1/4 has 6 S (3 at 2.40 and 3 at 2.44 Å); Co has 4 S (1 at 2.27 and 3 at 2.29 Å)."]}}